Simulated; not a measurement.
{"property": "how strain changes a point defect's energies", "host": "4H-SiC", "formula": "SiC", "defect": "Ir on a site of Si", "symbol": "Ir_Si", "method": "Plane-wave PAW DFT, in a supercell of 400 sites with one k-point at Γ, Gaussian smearing of 0.01 eV and no symmetry, at 0 K and without vibrations, dispersion or spin–orbit coupling. Each charge starts from its own lowest site, structure and spin, which a search of many sites, rebonded shapes and random moves had found in r²SCAN and HSE06, without strain. HSE06 relaxed the atoms to 0.005 eV/Å without strain, and to 0.01 at each strain of the series. DD-r²SCAN and r²SCAN each moved the atoms again, without strain. Each method has its own lattice and elastic constants, and its cutoff's middle is 390 eV in HSE06, 570 eV in DD-r²SCAN and 570 eV in r²SCAN. DD-r²SCAN is a dielectric-dependent global hybrid on r²SCAN, whose 15.1% of exact exchange is the inverse of r²SCAN's optical permittivity. G₀W₀ gives only the slope of the host's gap, on r²SCAN's orbitals and lattice and among 6×6×2 k-points. Each relaxed cell was searched for lower electronic states, with an open shell's net spin held. A strained one starts from the unstrained structure and magnetic order, so another form may come lower under strain. Dipoles come from the stress less the perfect supercell's, averaged over the defect's own symmetry. Charged formation energies have Kumagai and Oba's correction, with r²SCAN's static permittivity and its slope in the strain. Their dipoles take the band edge's own slope, in place of the program's estimated offset.", "known_error": "Against measurements, and as a share of their mean size, HSE06 missed the volumes of 12 dopants in Si, Ge, GaAs and diamond by 20% on average, the pressure shifts of 16 levels in Si, Ge, GaAs and InP by 19%, and the traceless dipoles of 6 defects in Si and diamond by 26%, with every clear sign right. Most of those levels' shifts are largely the band's own. No other host was checked, and so no oxide or nitride.", "definitions": "Strain and stress are positive in tension. The conventional cell's a lies along x and its b in the plane of x and y, and tensors are listed as xx, yy, zz, yz, xz and xy. The elastic dipole is minus the formation energy's slope in the strain, with the atoms' chemical potentials fixed. The relaxation volume is that energy's slope in the pressure, where 1 Å³ is 6.24 meV/GPa. It's the crystal's change of volume at a fixed number of sites. An atom's listed neighbours are only its nearest, and may leave out bonds that are over about a tenth longer. A charged defect's values depend on where its electrons go, and have the Fermi level tied to the valence band's top unless they name the conduction band. Where a strain splits either edge, dipoles and slopes take its mean, while the series takes the highest valence state and the lowest conduction one. Under biaxial strain the crystal is a film on the named plane with a free face, and under uniaxial stress a bar along the named direction with free sides, both by linear elasticity. Planes or directions that are alike in HSE06 are listed apart where another method tells them apart. They may be alike only by chance. Otherwise that method's state has less symmetry, or a slight distortion was averaged away in HSE06, and then which of them is singled out is arbitrary. Slopes are for the printed orientation under each equivalent plane or direction. The series takes at each sign the one that lowers the energy most, as if the defect could turn. Each charge is oriented and turned by itself, so the difference of two charges' printed slopes needn't be a level's. The values hold only for the printed form and its copies under the host's symmetry. Any form on an unlike site or along an unlike bond (basal instead of along c, or the reverse) wasn't strained, though it can lie close in energy and have slopes of the other sign.", "notes": ["By the search it can also take the charge -2, at which it wasn't strained.", "In DD-r²SCAN the dipole of the charge -1 has other axes than in HSE06, so that state has turned or taken another distortion."], "host_crystal": {"space_group": "P6_3mc", "a_b_c_Å": {"HSE06": [3.073, 3.073, 10.056], "DD-r²SCAN": [3.069, 3.069, 10.048], "r²SCAN": [3.078, 3.078, 10.077]}, "volume_per_atom_Å3": {"HSE06": 10.28, "DD-r²SCAN": 10.25, "r²SCAN": 10.33}, "bulk_modulus_GPa": {"HSE06": 233, "DD-r²SCAN": 235, "r²SCAN": 227}, "elastic_constants_in_HSE06_GPa": {"C11": 528, "C12": 115, "C13": 58, "C33": 577, "C44": 171, "C66": 207}, "band_gap_eV": {"HSE06": 3.15, "DD-r²SCAN": 3.51, "r²SCAN": 2.61}, "gap_under_pressure_meV_per_GPa": {"HSE06": 2.4, "DD-r²SCAN": 3.0, "r²SCAN": 2.3, "G₀W₀": 4.4}, "dipole_to_add_per_unit_charge_for_the_conduction_band_in_HSE06_eV": [-2.6, -2.6, 6.7, 0.0, 0.0, 0.0]}, "states": [{"charge": 1, "net_spin_μB": 0, "structure_in_HSE06": {"point_group_within_0.1_Å": "3m", "in_words": "One Ir has 4 C at 1.97 to 1.98 Å, and lies on a site of Si, which in the perfect crystal has 4 neighbours at a mean 1.88 Å.", "nearest_atoms_Å": ["Ir 0.00 0.00 0.00", "C 1.62 -0.93 -0.62", "C 0.00 1.87 -0.62", "C -1.62 -0.93 -0.62", "C 0.00 0.00 1.98"]}, "Bader_charges_and_volumes_in_HSE06": "Ir +0.66 e and 15.1 Å³; the perfect host's C -2.87 e and 16.3 Å³; the perfect host's Si +2.87 e and 4.3 Å³", "elastic_dipole_eV": {"HSE06": [9.4, 9.4, 5.0, 0.0, 0.0, 0.0], "DD-r²SCAN": [9.7, 9.7, 5.2, 0.0, 0.0, 0.0], "r²SCAN": [9.6, 9.6, 5.3, 0.0, 0.0, 0.0]}, "relaxation_volume_Å3": {"HSE06": 5.4, "DD-r²SCAN": 5.6, "r²SCAN": 5.8}, "relaxation_volume_with_the_Fermi_level_at_the_conduction_band_Å3": {"HSE06": 5.8, "DD-r²SCAN": 6.0, "r²SCAN": 6.1}, "slopes_of_the_formation_energy": {"meV_per_%_of_biaxial_strain": {"(0 0 1)": {"HSE06": -178, "DD-r²SCAN": -184, "r²SCAN": -184}}, "meV_per_%_of_strain_under_uniaxial_stress": {"[1 0 0], [1 1 0], [0 1 0]": {"HSE06": -70, "DD-r²SCAN": -73, "r²SCAN": -73}}}}, {"charge": 0, "net_spin_μB": 1, "structure_in_HSE06": {"point_group_within_0.04_Å": "3m", "in_words": "One Ir has 4 C at 1.99 to 2.06 Å, and lies on a site of Si, which in the perfect crystal has 4 neighbours at a mean 1.89 Å. The largest moments, in μB, are 0.39 on Ir and 0.11 on C.", "nearest_atoms_Å": ["Ir 0.00 0.00 0.00", "C 0.00 -1.86 -0.69", "C -1.61 0.93 -0.69", "C 1.61 0.93 -0.69", "C 0.00 0.00 2.06"]}, "Bader_charges_and_volumes_in_HSE06": "Ir +0.52 e and 15.9 Å³", "elastic_dipole_eV": {"HSE06": [6.1, 6.1, 13.3, 0.0, 0.0, 0.0], "DD-r²SCAN": [6.5, 6.5, 13.7, 0.0, 0.0, 0.0], "r²SCAN": [6.3, 6.3, 13.3, 0.0, 0.0, 0.0]}, "relaxation_volume_Å3": {"HSE06": 5.9, "DD-r²SCAN": 6.1, "r²SCAN": 6.1}, "slopes_of_the_formation_energy": {"meV_per_%_of_biaxial_strain": {"(0 0 1)": {"HSE06": -96, "DD-r²SCAN": -104, "r²SCAN": -102}}, "meV_per_%_of_strain_under_uniaxial_stress": {"[1 0 0], [1 1 0], [0 1 0]": {"HSE06": -38, "DD-r²SCAN": -42, "r²SCAN": -41}}}}, {"charge": -1, "net_spin_μB": 2, "structure_in_HSE06": {"point_group_within_0.04_Å": "m", "in_words": "One Ir has 4 C at 2.01 to 2.07 Å, and lies on a site of Si, which in the perfect crystal has 4 neighbours at a mean 1.89 Å. The largest moments, in μB, are 0.82 on Ir, 0.11 on C, 0.10 on C and 0.10 on C.", "nearest_atoms_Å": ["Ir 0.00 0.00 0.00", "C 0.00 1.89 -0.70", "C -1.68 -0.92 -0.66", "C 1.68 -0.92 -0.66", "C 0.00 -0.02 2.07"]}, "Bader_charges_and_volumes_in_HSE06": "Ir +0.41 e and 16.5 Å³", "elastic_dipole_eV": {"HSE06": [10.4, 4.1, 15.0, -1.4, 0.0, 0.0], "DD-r²SCAN": [9.1, 6.2, 15.7, -0.2, -0.3, 2.5], "r²SCAN": [8.4, 5.8, 15.2, -0.1, -0.2, 2.3]}, "relaxation_volume_Å3": {"HSE06": 6.8, "DD-r²SCAN": 7.0, "r²SCAN": 6.9}, "relaxation_volume_with_the_Fermi_level_at_the_conduction_band_Å3": {"HSE06": 6.4, "DD-r²SCAN": 6.6, "r²SCAN": 6.6}, "slopes_of_the_formation_energy": {"meV_per_%_of_biaxial_strain": {"(0 0 1)": {"HSE06": -115, "DD-r²SCAN": -124, "r²SCAN": -114}}, "meV_per_%_of_strain_under_uniaxial_stress": {"[1 0 0]": {"HSE06": -84, "DD-r²SCAN": -67, "r²SCAN": -62}, "[1 1 0]": {"HSE06": -26, "DD-r²SCAN": -67, "r²SCAN": -62}, "[0 1 0]": {"HSE06": -26, "DD-r²SCAN": -15, "r²SCAN": -14}}}}], "levels": [{"transition": "(+1/0)", "notes": ["These charges' lowest forms are different centres, on unlike sites. So this level and its shifts hold only if the defect can move from one to the other."], "above_the_valence_band_eV": {"HSE06": 1.75, "DD-r²SCAN": 1.89, "r²SCAN": 1.41}, "growth_of_its_distance_from_the_valence_band_meV_per_GPa": {"HSE06": 3, "DD-r²SCAN": 3, "r²SCAN": 2}, "growth_of_its_distance_from_the_conduction_band_meV_per_GPa": {"HSE06": 0, "DD-r²SCAN": 0, "r²SCAN": 0}}, {"transition": "(0/-1)", "above_the_valence_band_eV": {"HSE06": 2.36, "DD-r²SCAN": 2.51, "r²SCAN": 2.02}, "growth_of_its_distance_from_the_valence_band_meV_per_GPa": {"HSE06": 6, "DD-r²SCAN": 6, "r²SCAN": 5}, "growth_of_its_distance_from_the_conduction_band_meV_per_GPa": {"HSE06": -3, "DD-r²SCAN": -3, "r²SCAN": -3}}], "agreement_of_the_methods": "Each of the defect's volumes and slopes has 3 methods. Of the 14 that aren't close to zero, they agree on every sign, and their range is a median 7% of the largest size. They agree on the order of the charges' volumes.", "series_in_HSE06": {"hydrostatic_pressure": {"volume_change_%": [-1.5, 0.0, 1.5], "pressure_GPa": [3.6, 0.0, -3.38], "band_gap_eV": [3.154, 3.146, 3.137], "charge_+1": {"change_in_formation_energy_meV": [121, 0, -116], "the_same_at_the_conduction_band_meV": [129, 0, -125], "mean_distance_from_Ir_to_its_4_nearest_C_Å": [1.963, 1.97, 1.976]}, "charge_0": {"change_in_formation_energy_meV": [131, 0, -125], "mean_distance_from_Ir_to_its_4_nearest_C_Å": [1.998, 2.005, 2.013]}, "charge_-1": {"change_in_formation_energy_meV": [150, 0, -145], "mean_distance_from_Ir_to_its_4_nearest_C_Å": [2.027, 2.035, 2.044]}, "(+1/0)_between_different_centres_above_the_valence_band_eV": [1.764, 1.755, 1.745], "(0/-1)_above_the_valence_band_eV": [2.376, 2.356, 2.336]}, "biaxial_strain_on_(0 0 1)": {"strain_%": [-2.0, -1.0, 0.0, 1.0, 2.0], "stress_GPa": [-13.71, -6.58, 0.0, 6.06, 11.62], "volume_change_per_unit_strain": 1.8, "band_gap_eV": [2.986, 3.073, 3.146, 3.145, 3.042], "rise_of_the_valence_top_beyond_its_mean_slope_meV": [14, 3, 0, 62, 158], "charge_+1": {"change_in_formation_energy_meV": [374, 183, 0, -115, -193], "the_same_at_the_conduction_band_meV": [214, 110, 0, -116, -297], "mean_distance_from_Ir_to_its_4_nearest_C_Å": [1.953, 1.961, 1.97, 1.978, 1.987]}, "charge_0": {"change_in_formation_energy_meV": [192, 96, 0, -96, -189], "mean_distance_from_Ir_to_its_4_nearest_C_Å": [1.988, 1.997, 2.005, 2.014, 2.023]}, "charge_-1": {"change_in_formation_energy_meV": [207, 109, 0, -179, -399], "mean_distance_from_Ir_to_its_4_nearest_C_Å": [2.016, 2.026, 2.035, 2.045, 2.055]}, "(+1/0)_between_different_centres_above_the_valence_band_eV": [1.573, 1.668, 1.755, 1.774, 1.758], "(0/-1)_above_the_valence_band_eV": [2.371, 2.369, 2.356, 2.273, 2.147]}, "uniaxial_stress_along_[1 0 0]_unless_another_is_named": {"strain_%": [-1.0, 0.0, 1.0], "stress_GPa": [-5.12, 0.0, 4.87], "volume_change_per_unit_strain": 0.71, "band_gap_eV": [3.04, 3.146, 3.068], "rise_of_the_valence_top_beyond_its_mean_slope_meV": [55, 0, 50], "charge_+1": {"change_in_formation_energy_meV": [124, 0, -22], "the_same_at_the_conduction_band_meV": [18, 0, -100], "mean_distance_from_Ir_to_its_4_nearest_C_Å": [1.966, 1.97, 1.973]}, "charge_0": {"change_in_formation_energy_meV": [35, 0, -40], "mean_distance_from_Ir_to_its_4_nearest_C_Å": [2.002, 2.005, 2.009]}, "charge_-1": {"direction": ["[1 1 0]", null, "[1 0 0]"], "change_in_formation_energy_meV": [-41, 0, -135], "mean_distance_from_Ir_to_its_4_nearest_C_Å": [2.032, 2.035, 2.04]}, "(+1/0)_between_different_centres_above_the_valence_band_eV": [1.666, 1.755, 1.737], "(0/-1)_above_the_valence_band_eV": [2.281, 2.356, 2.261]}}, "run_times": ["HSE06 relaxation and search for lower states of the perfect supercell, in the DFT code (400 atoms): 36 s on one H200.", "HSE06 relaxation and search for lower states, in the DFT code, 3 runs (400 atoms): 34 to 58 s each on one H200.", "HSE06 relaxations and searches for lower states under strain of the perfect supercell, in the DFT code, 3 runs (400 atoms): 63 to 113 s each on one H200.", "HSE06 relaxations and searches for lower states under strain, in the DFT code, 3 runs (400 atoms): 214 to 330 s each on one H200.", "HSE06 relaxations and searches for lower states under strain of the perfect supercell, in the DFT code (400 atoms): 61 s on one H100.", "DD-r²SCAN relaxation and search for lower states of the perfect supercell, in the DFT code (400 atoms): 55 s on one H200.", "DD-r²SCAN relaxation and search for lower states, in the DFT code, 3 runs (400 atoms): 57 to 132 s each on one H200.", "r²SCAN relaxation and search for lower states of the perfect supercell, in the DFT code (400 atoms): 135 s on 16 vCPUs (AMD EPYC).", "r²SCAN relaxation and search for lower states, in the DFT code, 3 runs (400 atoms): 223 to 752 s each on 16 vCPUs (AMD EPYC, Intel Xeon)."]}